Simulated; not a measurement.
{"formula": "Zr10GeBi6", "space_group": "P-31m", "property": "Bader charges", "method": {"name": "r²SCAN, with Bader's analysis of the density", "program": "our DFT code", "known_error": "In our tests on over 100 crystals, our DFT code's and VASP's mean charges of an element differed by 0.01 e in the median, and by about 0.3 e at most, in perchlorates, where our DFT code's match a calculation with all the electrons."}, "notes": ["Sites are numbered by element in the order of the structure's list, and are given only where an element's atoms differ by 0.05 e or more.", "A Bader charge is not an oxidation state: in a salt it's usually smaller, and in an alloy it also counts how the atoms share the space.", "Our own script averages the atoms' charges, and gives any maximum of the density on a bond between two like atoms of a non-metal or metalloid to those atoms.", "Electrons between the atoms, as in an electride, count as an atom's unless the density has a maximum there.", "The values leave out spin–orbit coupling."], "structure": {"cell": {"a": 8.729, "c": 5.931}, "sites": [["Zr", "2c", "1/3", "2/3", 0], ["Zr", "2d", "1/3", "2/3", 0.5], ["Zr", "6k", 0.2531, 0, 0.2656], ["Ge", "1a", 0, 0, 0], ["Bi", "6k", 0.3899, 0, 0.7522]], "relaxed_in": "r²SCAN", "starting_structure": "a guess, made by putting other elements into another crystal's structure, and relaxing or resizing it with learned potentials"}, "values": {"mean_charges_e": {"Zr": 1.06, "Ge": -1.69, "Bi": -1.49}, "charges_of_unlike_sites_e": {"Zr1": 0.94, "Zr2": 0.89, "Zr3": 1.17}, "mean_basin_volumes_Å3": {"Zr": 17.9, "Ge": 25.2, "Bi": 31.1}}, "ground_state": {"method": "r²SCAN", "program": "our DFT code", "energy_above_hull_meV_per_atom": 0, "magnetic_order": "none"}, "run_times": {"this_property": ["Our DFT code, r²SCAN single point with Bader charges (17 atoms, 324 k-points): 25 s on 16 vCPUs (AMD EPYC)."]}}